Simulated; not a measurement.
{"title": "O dissolved in ZrC, between its sites and at its vacancies", "series": ["Light impurities in ZrC, at C vacancies", "Light impurities in ZrC, at Zr vacancies", "Light impurities in ZrC, between the sites", "O in conducting carbides, at vacancies", "O in conducting carbides, between the sites"], "method": "Plane-wave PAW DFT in VASP 6.6.1, in a neutral periodic cell of the ideal crystal, of fixed size, with no spin–orbit coupling. The supercells have no spin, though PBEsol tested the guest's main structures for a moment. The learned potentials PET-OMat-S 1.0 and PET-MAD-S 1.6 proposed structures and shaped the optimiser's steps, and give none of the values. r²SCAN relaxed them with quicker settings: a coarse 2×2×2 k-mesh, a smearing of 0.2 eV, a cutoff of 400 eV, and softer PAW datasets, some with fewer semicore shells. Those also gave the guest's force constants, by central differences with the host held still. Its final energies are single points at 500 eV, with the recommended or harder datasets, on a 5×5×5 mesh in the coarse mesh's density (Harris's energy), extrapolated from a smearing of 0.1 eV to none. For those each structure was given any symmetry that it had within 0.1 Å, and stretched to those datasets' lattice, which was relaxed at 800 eV. r²SCAN+rVV10, PBEsol and RPBE gave single points at those structures on the coarse mesh, stretched to each one's own lattice (for r²SCAN+rVV10 only to first order, by the pressure), and take r²SCAN's correction for the mesh and its force constants. Each relaxed its own gases and elements.", "search": "Each potential relaxed the guest from starts all over the crystal and within 2.8 Å of each vacancy, and shook the lowest forms. Forms with a neighbour of another element in the vacancy, and the guest at that neighbour's site, were also sought. r²SCAN screened the unlike low ones by single points, and relaxed the likeliest. A lower form can be missed, and the guest meets no other defect or guest. Twenty random cases were searched again, harder and from another seed but with the same potentials. They gave no lower interstitial, and one trap that was 0.04 eV lower. ", "definitions": "A solution energy is that of putting one guest atom in the crystal, in the lowest form found, and is positive where that costs energy. It's static unless it has the zero-point energies, of the guest and the gas alone. At a vacancy the guest may take the empty site or lie beside it, and the removed atom joins its own pure element (diamond; hexagonal close-packed Zr), so those energies are lower in a crystal that is poor in that element, and the sites are not for one equilibrium. A binding energy is that gained when an interstitial guest meets a vacancy that is already there. A solubility is the guests per host atom in equilibrium with 1 bar of each named gas, for an ideal gas and guests that don't meet. Above about −2 it only says how far the guest's activity must fall for the solution to be dilute, and any compound that the guest forms with the host would cap it. Values at a temperature count the guest's own harmonic vibrations and its equivalent places, but not the host's vibrations, expansion, melting or changes of phase, which can be worth a decade or two. A relaxation volume is the defect's swelling of the crystal at a fixed shape: the rise in the cell's pressure times its volume, over the bulk modulus for an even scaling of the perfect crystal. A free crystal's can differ much where the crystal is anisotropic or its atoms shift under pressure, and a small one even in sign. The strain energy is roughly what the even swelling would release, and hasn't been taken off.", "known_errors": "We found no sound measurement for this sort of guest and host, so these values are unchecked. In tests, a still finer mesh moved solution and binding energies by up to 0.07 eV (6%) in eight cases, harder datasets at 600 eV by up to 0.04 eV (1%) in six, and a self-consistent density moved five solution energies by up to 0.03 eV (1%). Seventeen metals' vacancies were within 3% of a second program's. The fine mesh's own correction can be 0.6 eV (20 to 60%), so the other methods, which borrow it, aren't wholly independent. The cell's size wasn't tested. Relaxation volumes come from the coarse mesh, and were up to 12% off for five interstitials, and probably about 20% for copper's vacancy, though one doubtful test gave 50%.", "host": {"name": "ZrC", "structure": "rock salt", "space_group": "Fm-3m (225)", "r²SCAN lattice constants, Å": [4.712, 4.712, 4.712], "r²SCAN bulk modulus, under a uniform stretch with no relaxation, GPa": 230, "supercell": "128 sites, about 13 Å or more from their images", "formation energy, eV per atom": {"r²SCAN": -1.06, "r²SCAN+rVV10": -1.07, "PBEsol": -0.93, "RPBE": -0.92}, "r²SCAN mean Bader charges, e": {"Zr": 1.97, "C": -1.97}}, "forms": {"as an interstitial": {"solution energy, eV": {"from O₂ gas": {"static": {"r²SCAN": -1.34, "r²SCAN+rVV10": -1.37, "PBEsol": -1.05, "RPBE": -0.72}, "with zero-point energies": {"r²SCAN": -1.33, "r²SCAN+rVV10": -1.36, "PBEsol": -1.04, "RPBE": -0.71}}, "from H₂O, leaving H₂": {"static": {"r²SCAN": 1.15, "r²SCAN+rVV10": 1.12, "PBEsol": 1.58, "RPBE": 1.64}, "with zero-point energies": {"r²SCAN": 0.91, "r²SCAN+rVV10": 0.88, "PBEsol": 1.35, "RPBE": 1.41}}}, "agreement": "r²SCAN, r²SCAN+rVV10, PBEsol and RPBE put the static solution energy from O₂ gas from -1.37 to -0.72 eV, a spread of 49% of r²SCAN's value.", "log₁₀ of the solubility in this form": {"under O₂": {"100 °C": {"r²SCAN": 14.7, "r²SCAN+rVV10": 15.1, "PBEsol": 10.8, "RPBE": 6.3}, "400 °C": {"r²SCAN": 6.7, "r²SCAN+rVV10": 6.9, "PBEsol": 4.5, "RPBE": 2.0}, "800 °C": {"r²SCAN": 3.0, "r²SCAN+rVV10": 3.2, "PBEsol": 1.7, "RPBE": 0.1}}, "under H₂O and H₂": {"100 °C": {"r²SCAN": -13.6, "r²SCAN+rVV10": -13.2, "PBEsol": -19.6, "RPBE": -20.5}, "400 °C": {"r²SCAN": -7.9, "r²SCAN+rVV10": -7.6, "PBEsol": -11.1, "RPBE": -11.7}, "800 °C": {"r²SCAN": -5.0, "r²SCAN+rVV10": -4.9, "PBEsol": -7.1, "RPBE": -7.4}}}, "r²SCAN's lowest form": {"form": "The guest is on a site of C, 0.07 Å from its centre. An atom of C (2.9 Å from the guest) lies off the sites, or shares one.", "guest's nearest atoms' distances, Å": {"Zr": [2.38, 2.38, 2.38, 2.46, 2.46, 2.51], "C": [2.86]}, "guest's Bader charge, e": -1.45, "guest's Bader volume, Å³": 12.4, "quanta of the guest's vibrations, meV": [40, 43, 43], "relaxation volume, Å³": 9.6, "strain energy of the fixed cell, eV": 0.04, "atoms around the guest (x y z from it, Å)": "Zr 0.04 2.38 -0.04; Zr -2.38 -0.01 -0.03; Zr 0.03 -0.01 2.38; Zr 0.07 0.04 -2.46; Zr 2.46 0.04 -0.07; Zr -0.25 -2.49 0.25; C 1.21 -2.29 -1.21; C 2.16 -2.34 -0.22; C 0.22 -2.34 -2.16; C -2.31 -0.01 2.31; C 0.04 2.32 2.30; C -2.30 2.32 -0.04; C 2.38 -0.04 2.28; C -2.28 -0.04 -2.38; C 2.39 2.30 -0.05; C 0.05 2.30 -2.39; C -2.40 -2.37 -0.02; C 0.02 -2.37 2.40; C 2.43 0.01 -2.43"}}, "at the C vacancy": {"lone vacancy's formation energy, eV": {"r²SCAN": 1.14, "r²SCAN+rVV10": 1.21, "PBEsol": 0.97, "RPBE": 0.87}, "solution energy, with the making of the vacancy, eV": {"from O₂ gas": {"static": {"r²SCAN": -4.71, "r²SCAN+rVV10": -4.82, "PBEsol": -4.56, "RPBE": -3.98}, "with zero-point energies": {"r²SCAN": -4.7, "r²SCAN+rVV10": -4.8, "PBEsol": -4.54, "RPBE": -3.96}}, "from H₂O, leaving H₂": {"static": {"r²SCAN": -2.22, "r²SCAN+rVV10": -2.33, "PBEsol": -1.92, "RPBE": -1.61}, "with zero-point energies": {"r²SCAN": -2.46, "r²SCAN+rVV10": -2.57, "PBEsol": -2.15, "RPBE": -1.84}}}, "binding energy, eV": {"static": {"r²SCAN": 4.51, "r²SCAN+rVV10": 4.66, "PBEsol": 4.47, "RPBE": 4.12}, "with zero-point energies": {"r²SCAN": 4.51, "r²SCAN+rVV10": 4.66, "PBEsol": 4.47, "RPBE": 4.12}}, "agreement": "r²SCAN, r²SCAN+rVV10, PBEsol and RPBE put the static binding energy from 4.12 to 4.66 eV, a spread of 12% of r²SCAN's value.", "log₁₀ of the vacancies per host atom that would trap half of the guests": {"100 °C": {"r²SCAN": -59.8, "r²SCAN+rVV10": -61.8, "PBEsol": -59.2, "RPBE": -54.6}, "400 °C": {"r²SCAN": -32.6, "r²SCAN+rVV10": -33.7, "PBEsol": -32.3, "RPBE": -29.7}, "800 °C": {"r²SCAN": -20.1, "r²SCAN+rVV10": -20.7, "PBEsol": -19.8, "RPBE": -18.2}}, "in r²SCAN": {"form": "The guest is on a site of C, 0.0 Å from its centre.", "guest's nearest atoms' distances, Å": {"Zr": [2.4, 2.4, 2.4, 2.4, 2.4, 2.4]}, "guest's Bader charge, e": -1.46, "guest's Bader volume, Å³": 12.3, "quanta of the guest's vibrations, meV": [44, 44, 44], "relaxation volume, Å³": -1.5, "strain energy of the fixed cell, eV": 0.0, "atoms around the guest (x y z from it, Å)": "Zr -2.40 0.00 0.00; Zr 0.00 -2.40 0.00; Zr 0.00 0.00 2.40; Zr 0.00 0.00 -2.40; Zr 0.00 2.40 0.00; Zr 2.40 0.00 0.00; C 0.00 2.34 2.34; C 0.00 -2.34 -2.34; C 2.34 0.00 2.34; C 2.34 -2.34 0.00; C -2.34 0.00 -2.34; C -2.34 2.34 0.00; C 2.34 2.34 0.00; C 2.34 0.00 -2.34; C 0.00 2.34 -2.34; C -2.34 -2.34 0.00; C -2.34 0.00 2.34; C 0.00 -2.34 2.34"}}, "at the Zr vacancy": {"lone vacancy's formation energy, eV": {"r²SCAN": 8.07, "r²SCAN+rVV10": 8.36, "PBEsol": 7.74, "RPBE": 7.05}, "solution energy, with the making of the vacancy, eV": {"from O₂ gas": {"static": {"r²SCAN": 2.31, "r²SCAN+rVV10": 2.43, "PBEsol": 2.35, "RPBE": 2.26}, "with zero-point energies": {"r²SCAN": 2.33, "r²SCAN+rVV10": 2.45, "PBEsol": 2.37, "RPBE": 2.29}}, "from H₂O, leaving H₂": {"static": {"r²SCAN": 4.8, "r²SCAN+rVV10": 4.92, "PBEsol": 4.99, "RPBE": 4.63}, "with zero-point energies": {"r²SCAN": 4.56, "r²SCAN+rVV10": 4.68, "PBEsol": 4.76, "RPBE": 4.41}}}, "binding energy, eV": {"static": {"r²SCAN": 4.42, "r²SCAN+rVV10": 4.56, "PBEsol": 4.34, "RPBE": 4.06}, "with zero-point energies": {"r²SCAN": 4.41, "r²SCAN+rVV10": 4.55, "PBEsol": 4.33, "RPBE": 4.05}}, "agreement": "r²SCAN, r²SCAN+rVV10, PBEsol and RPBE put the static binding energy from 4.06 to 4.56 eV, a spread of 11% of r²SCAN's value.", "log₁₀ of the vacancies per host atom that would trap half of the guests": {"100 °C": {"r²SCAN": -58.8, "r²SCAN+rVV10": -60.6, "PBEsol": -57.6, "RPBE": -53.9}, "400 °C": {"r²SCAN": -32.2, "r²SCAN+rVV10": -33.2, "PBEsol": -31.5, "RPBE": -29.5}, "800 °C": {"r²SCAN": -19.8, "r²SCAN+rVV10": -20.5, "PBEsol": -19.4, "RPBE": -18.2}}, "the lone vacancy, in r²SCAN": "Its lowest form found isn't the plain one. Sites with no atom of their own within 0.7 Å: Zr (0.0 Å from the emptied site), C (2.4 Å from the emptied site), C (2.4 Å from the emptied site). An atom of C (1.3 Å from the emptied site) lies off the sites, or shares one. An atom of C (1.3 Å from the emptied site) lies off the sites, or shares one.", "in r²SCAN": {"form": "The guest is on a site of C, 0.21 Å from its centre. Sites with no atom of their own within 0.7 Å: Zr (2.6 Å from the guest), C (4.9 Å from the guest). An atom of C (2.9 Å from the guest) lies off the sites, or shares one. An atom of C (2.9 Å from the guest) lies off the sites, or shares one.", "guest's nearest atoms' distances, Å": {"Zr": [2.21, 2.36, 2.36, 2.36, 2.36]}, "guest's Bader charge, e": -1.41, "guest's Bader volume, Å³": 12.2, "quanta of the guest's vibrations, meV": [42, 44, 54], "relaxation volume, Å³": 1.3, "strain energy of the fixed cell, eV": 0.0, "atoms around the guest (x y z from it, Å)": "Zr 0.00 0.00 -2.21; Zr -0.02 -2.36 0.15; Zr -2.36 -0.02 0.15; Zr 2.36 0.02 0.15; Zr 0.02 2.36 0.15; C -0.90 -0.90 2.65; C 0.90 0.90 2.65; C -2.35 0.00 -2.13; C 0.00 -2.35 -2.13; C 0.00 2.35 -2.13; C 2.35 0.00 -2.13; C 2.31 -2.31 0.23; C -2.31 2.31 0.23; C 2.00 0.12 2.59; C 0.12 2.00 2.59; C -0.12 -2.00 2.59; C -2.00 -0.12 2.59; C 2.35 2.35 0.20; C -2.35 -2.35 0.20"}}}, "run_times": ["a perfect crystal, relaxed in r²SCAN in VASP, 4 runs (2 atoms): 39 to 210 s each on 32 vCPUs (AMD EPYC, Intel Xeon).", "a perfect crystal, relaxed in PBEsol in VASP, 3 runs (2 atoms): 47 to 96 s each on 32 vCPUs (AMD EPYC, Intel Xeon).", "a perfect crystal, relaxed in RPBE in VASP, 3 runs (2 atoms): 35 to 82 s each on 32 vCPUs (AMD EPYC, Intel Xeon).", "a perfect crystal, relaxed in r²SCAN+rVV10 in VASP, 3 runs (2 atoms): 68 to 293 s each on 32 vCPUs (AMD EPYC).", "a reference gas, relaxed in r²SCAN in VASP, with its vibrations, 3 runs (2 to 3 atoms): 197 to 478 s each on 16 vCPUs (AMD EPYC).", "a reference gas, relaxed in PBEsol in VASP, with its vibrations, 3 runs (2 to 3 atoms): 195 to 297 s each on 16 vCPUs (AMD EPYC, Intel Xeon).", "a reference gas, relaxed in RPBE in VASP, with its vibrations, 3 runs (2 to 3 atoms): 90 to 297 s each on 16 vCPUs (AMD EPYC, Intel Xeon).", "a reference gas, relaxed in r²SCAN+rVV10 in VASP, with its vibrations, 3 runs (2 to 3 atoms): 550 to 1,077 s each on 16 vCPUs (AMD EPYC).", "single points in r²SCAN and r²SCAN+rVV10 in VASP, with Bader charges by critic2, and r²SCAN's levels on the fine mesh, 7 runs (127 to 129 atoms): 2,266 to 8,037 s each on 32 vCPUs (AMD EPYC).", "a PBEsol single point in VASP, on the coarse mesh, 7 runs (127 to 129 atoms): 794 to 2,188 s each on 16 vCPUs (AMD EPYC, Intel Xeon).", "a RPBE single point in VASP, on the coarse mesh, 7 runs (127 to 129 atoms): 1,000 to 2,743 s each on 16 vCPUs (AMD EPYC, Intel Xeon).", "a search for forms and paths with the learned potential PET-OMat-S 1.0, which only proposes structures (129 atoms): 2,506 s on 8 vCPUs (AMD EPYC).", "a search for forms and paths with the learned potential PET-MAD-S 1.6, which only proposes structures (129 atoms): 2,708 s on 8 vCPUs (Intel Xeon).", "the choice of the next runs, with any further paths from the learned potential PET-OMat-S 1.0, 8 runs: 4 to 153 s each on 4 vCPUs (AMD EPYC, Intel Xeon).", "a r²SCAN single point in VASP, to screen a proposed structure, 47 runs (127 to 129 atoms): 595 to 1,681 s each on 16 vCPUs (AMD EPYC, Intel Xeon).", "a r²SCAN relaxation in VASP, with the guest's force constants, 5 runs (128 to 129 atoms): 2,276 to 4,097 s each on 32 vCPUs (AMD EPYC, Intel Xeon).", "a r²SCAN search for a saddle in VASP, with the guest's force constants and a descent to its ends, 3 runs (129 atoms): 2,176 to 9,693 s each on 32 vCPUs (AMD EPYC).", "a r²SCAN search for a saddle in VASP, from an elastic band, with the guest's force constants and a descent to its ends (129 atoms): 18,358 s on 32 vCPUs (AMD EPYC).", "PBEsol single points in VASP, with and without spin, 4 runs (128 to 129 atoms): 1,914 to 3,079 s each on 16 vCPUs (AMD EPYC, Intel Xeon).", "a search for single sites' forms with the learned potential PET-MAD-S 1.6, which only proposes structures, 2 runs (127 atoms): 390 to 514 s each on 4 vCPUs (AMD EPYC).", "a search for single sites' forms with the learned potential PET-OMat-S 1.0, which only proposes structures, 2 runs (127 atoms): 307 to 367 s each on 4 vCPUs (AMD EPYC).", "a r²SCAN relaxation in VASP, 4 runs (127 atoms): 1,384 to 2,158 s each on 32 vCPUs (AMD EPYC, Intel Xeon).", "a search for the guest's forms at a vacancy with the learned potential PET-OMat-S 1.0, which only proposes structures, 4 runs (128 atoms): 86 to 221 s each on 8 vCPUs (AMD EPYC, Intel Xeon).", "a search for the guest's forms at a vacancy with the learned potential PET-MAD-S 1.6, which only proposes structures, 2 runs (128 atoms): 196 to 298 s each on 8 vCPUs (AMD EPYC)."]}